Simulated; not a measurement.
{"series": "Adsorption of TaCl5 on NHx-ended nitrides", "what_changes": "the nitride", "about": "These values are gathered from the members' own records, and the series may have further members that aren't given here. A pair of members is compared in the methods that have both. The methods disagree on it if two put it in opposite orders, each by more than any stated margin, and it's otherwise too close to tell if one is within that margin. Signs are counted likewise. A percentage is null where the mean size is within the margin. Agreement between methods doesn't show that they're right.", "quantities": [{"quantity": "adsorption energy, in eV", "methods_and_checks": ["Plane-wave PAW DFT, with one adsorbate in a periodic slab's cell. A learned potential proposed the poses, r²SCAN+rVV10 relaxed the best, and the other functionals took its lowest structure, which they relaxed again on metals and left as it was elsewhere, so another form may be lower in them. Each value is for the lowest structure found in which the adsorbate stays whole, counted from the clean slab and the free adsorbate, and is negative for binding. A member that reacted in every start, or in effect in its lowest structure, is missing. Reactions weren't searched for and no barrier was calculated, so a member with no remark on a lower product may be only metastable too. Members can also differ in their cell, as each one's coverage shows, and unlike surfaces in their slab's thickness and in how fully they're ended."], "members": [{"member": "AlN(0001), with NH₂ on three in four of the top Al atoms and NH₃ on the rest", "note": "1.0 per nm²; Ta partly bonded to the surface's N at 3.05 Å, hydrogen-bonded; its class is unchecked against measurements", "r²SCAN+rVV10": -0.67, "rev-vdW-DF2": -0.52, "RPBE-D3": -0.68, "HSE06-D3": -0.78, "ωB97M-V": -0.75}, {"member": "β-Si₃N₄(0001) with 6.0 NH₂ and 6.0 NH per nm²", "note": "0.7 per nm²; Ta bonded to the surface's N at 2.01 Å, hydrogen-bonded, with 1 N–H bond of the slab opened; its class is unchecked against measurements", "r²SCAN+rVV10": -1.68, "rev-vdW-DF2": -1.46, "RPBE-D3": -1.53, "HSE06-D3": -1.94, "ωB97M-V": -1.7}, {"member": "TiN(111), with a full layer of NH in the places of the next N", "note": "1.1 per nm²; no bond to the surface; its class is unchecked against measurements", "r²SCAN+rVV10": -1.19, "rev-vdW-DF2": -0.95, "vdW-DF2": -1.02}, {"member": "GaN(0001), with NH₂ on three in four of the top Ga atoms and NH₃ on the rest", "note": "1.0 per nm²; Ta bonded to the surface's N at 2.59 Å, hydrogen-bonded; its class is unchecked against measurements", "r²SCAN+rVV10": -0.7, "rev-vdW-DF2": -0.5, "RPBE-D3": -0.67, "HSE06-D3": -0.82, "ωB97M-V": -0.76}, {"member": "θ-TaN(0001), with a full layer of NH in the places of the next N", "note": "1.1 per nm²; no bond to the surface; counted from a magnetic state of the clean slab, 0.07 eV below its first in r²SCAN+rVV10; its class is unchecked against measurements", "r²SCAN+rVV10": -0.97, "rev-vdW-DF2": -0.79, "vdW-DF2": -0.84}], "agreement": {"margin": 0.05, "all methods": {"on_each_member's_sign": {"agree": 5, "disagree": 0}, "on_each_pair's_order": {"agree": 9, "disagree": 0, "too_close_to_tell": 1}}, "rev-vdW-DF2 against r²SCAN+rVV10": {"on_each_member's_sign": {"agree": 5, "disagree": 0}, "on_each_pair's_order": {"agree": 9, "disagree": 0, "too_close_to_tell": 1}, "mean_difference": 0.198, "mean_absolute_difference_as_percent_of_the_mean_size": 19.0, "mean_absolute_difference_in_changes_between_members_as_percent_of_their_mean_size": 8.8}, "RPBE-D3 against r²SCAN+rVV10": {"on_each_member's_sign": {"agree": 3, "disagree": 0}, "on_each_pair's_order": {"agree": 2, "disagree": 0, "too_close_to_tell": 1}, "mean_difference": 0.0567, "mean_absolute_difference_as_percent_of_the_mean_size": 6.2, "mean_absolute_difference_in_changes_between_members_as_percent_of_their_mean_size": 15.8}, "HSE06-D3 against r²SCAN+rVV10": {"on_each_member's_sign": {"agree": 3, "disagree": 0}, "on_each_pair's_order": {"agree": 2, "disagree": 0, "too_close_to_tell": 1}, "mean_difference": -0.163, "mean_absolute_difference_as_percent_of_the_mean_size": 16.1, "mean_absolute_difference_in_changes_between_members_as_percent_of_their_mean_size": 14.9}, "ωB97M-V against r²SCAN+rVV10": {"on_each_member's_sign": {"agree": 3, "disagree": 0}, "on_each_pair's_order": {"agree": 2, "disagree": 0, "too_close_to_tell": 1}, "mean_difference": -0.0533, "mean_absolute_difference_as_percent_of_the_mean_size": 5.2, "mean_absolute_difference_in_changes_between_members_as_percent_of_their_mean_size": 5.9}, "vdW-DF2 against r²SCAN+rVV10": {"on_each_member's_sign": {"agree": 2, "disagree": 0}, "on_each_pair's_order": {"agree": 1, "disagree": 0}, "mean_difference": 0.15, "mean_absolute_difference_as_percent_of_the_mean_size": 13.9, "mean_absolute_difference_in_changes_between_members_as_percent_of_their_mean_size": 18.2}}}]}